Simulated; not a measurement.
{"formula": "CaRuRhC2", "space_group": "I-4m2", "property": "Bader charges", "method": {"name": "r²SCAN, with Bader's analysis of the density", "program": "our DFT code", "known_error": "In our tests on over 100 crystals, our DFT code's and VASP's mean charges of an element differed by 0.01 e in the median, and by about 0.3 e at most, in perchlorates, where our DFT code's match a calculation with all the electrons."}, "notes": ["A Bader charge is not an oxidation state: in a salt it's usually smaller, and in an alloy it also counts how the atoms share the space.", "Our own script averages the atoms' charges, and gives any maximum of the density on a bond between two like atoms of a non-metal or metalloid to those atoms.", "Electrons between the atoms, as in an electride, count as an atom's unless the density has a maximum there."], "structure": {"cell": {"a": 3.721, "c": 10.141}, "sites": [["Ca", "2a", 0, 0, 0], ["Ru", "2c", 0, 0.5, 0.25], ["Rh", "2d", 0, 0.5, 0.75], ["C", "4e", 0, 0, 0.3392]], "relaxed_in": "r²SCAN", "starting_structure": "a guess, made by putting other elements into a known structure and scaling its cell"}, "values": {"mean_charges_e": {"Ca": 1.45, "Ru": 0.32, "Rh": 0.08, "C": -0.93}, "mean_basin_volumes_Å3": {"Ca": 13.7, "Ru": 15.2, "Rh": 15.3, "C": 13.0}}, "ground_state": {"method": "r²SCAN", "program": "our DFT code", "energy_above_hull_meV_per_atom": 276, "magnetic_order": "none"}, "run_times": {"this_property": ["Our DFT code, r²SCAN single point with Bader charges (5 atoms, 1,200 k-points): 13 s on 4 vCPUs (AMD EPYC)."]}}